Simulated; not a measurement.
{"series": "The (100) films of Al3Sc (L12) with both faces ending in Al, with Cl on the upper face", "what_changes": "the thickness", "about": "These values are gathered from the members' own records, and the series may have further members that aren't given here. A pair of members is compared in the methods that have both. The methods disagree on it if two put it in opposite orders, each by more than any stated margin, and it's otherwise too close to tell if one is within that margin. Signs are counted likewise. A percentage is null where the mean size is within the margin. Agreement between methods doesn't show that they're right.", "quantities": [{"quantity": "the ballistic conductance per area along [010], in 1/(fΩ m²)", "methods_and_checks": ["Plane-wave DFT in VASP, for perfect, free-standing cuts through the crystal, relaxed in r²SCAN, and scaled to each other method's lattice. The cover has one atom in each repeat of the bare film, or 6.0 per nm². It's perfectly ordered, so it changes the bands but scatters nothing. Its atoms lie 4.1 Å apart, in rows that are 4.1 Å apart and run at 0° to [010] and 45° to [011]. Sizes are nominal. The ballistic conductance counts the open channels at 300 K, and isn't a resistivity. It hasn't been checked against measurements."], "members": [{"member": "0.61 nm, of Al5ScCl", "r²SCAN": 0.646, "PBEsol": 0.653, "RPBE": 0.655}, {"member": "1.02 nm, of Al8Sc2Cl", "r²SCAN": 0.396, "PBEsol": 0.403, "RPBE": 0.403}], "agreement": {"margin": 0.02, "all methods": {"on_each_member's_sign": {"agree": 2, "disagree": 0}, "on_each_pair's_order": {"agree": 1, "disagree": 0}}, "PBEsol against r²SCAN": {"on_each_member's_sign": {"agree": 2, "disagree": 0}, "on_each_pair's_order": {"agree": 1, "disagree": 0}, "mean_difference": 0.007, "mean_absolute_difference_as_percent_of_the_mean_size": 1.3, "mean_absolute_difference_in_changes_between_members_as_percent_of_their_mean_size": 0.0}, "RPBE against r²SCAN": {"on_each_member's_sign": {"agree": 2, "disagree": 0}, "on_each_pair's_order": {"agree": 1, "disagree": 0}, "mean_difference": 0.008, "mean_absolute_difference_as_percent_of_the_mean_size": 1.5, "mean_absolute_difference_in_changes_between_members_as_percent_of_their_mean_size": 0.8}}}, {"quantity": "the ballistic conductance per area along [011], in 1/(fΩ m²)", "methods_and_checks": ["Plane-wave DFT in VASP, for perfect, free-standing cuts through the crystal, relaxed in r²SCAN, and scaled to each other method's lattice. The cover has one atom in each repeat of the bare film, or 6.0 per nm². It's perfectly ordered, so it changes the bands but scatters nothing. Its atoms lie 4.1 Å apart, in rows that are 4.1 Å apart and run at 0° to [010] and 45° to [011]. Sizes are nominal. The ballistic conductance counts the open channels at 300 K, and isn't a resistivity. It hasn't been checked against measurements."], "members": [{"member": "0.61 nm, of Al5ScCl", "r²SCAN": 0.586, "PBEsol": 0.591, "RPBE": 0.597}, {"member": "1.02 nm, of Al8Sc2Cl", "r²SCAN": 0.392, "PBEsol": 0.401, "RPBE": 0.398}], "agreement": {"margin": 0.02, "all methods": {"on_each_member's_sign": {"agree": 2, "disagree": 0}, "on_each_pair's_order": {"agree": 1, "disagree": 0}}, "PBEsol against r²SCAN": {"on_each_member's_sign": {"agree": 2, "disagree": 0}, "on_each_pair's_order": {"agree": 1, "disagree": 0}, "mean_difference": 0.007, "mean_absolute_difference_as_percent_of_the_mean_size": 1.4, "mean_absolute_difference_in_changes_between_members_as_percent_of_their_mean_size": 2.1}, "RPBE against r²SCAN": {"on_each_member's_sign": {"agree": 2, "disagree": 0}, "on_each_pair's_order": {"agree": 1, "disagree": 0}, "mean_difference": 0.0085, "mean_absolute_difference_as_percent_of_the_mean_size": 1.7, "mean_absolute_difference_in_changes_between_members_as_percent_of_their_mean_size": 2.6}}}, {"quantity": "the adsorption energy over half a molecule, in eV", "methods_and_checks": ["Plane-wave DFT in VASP, for perfect, free-standing cuts through the crystal, relaxed in r²SCAN, and scaled to each other method's lattice. The cover has one atom in each repeat of the bare film, or 6.0 per nm². It's perfectly ordered, so it changes the bands but scatters nothing. Its atoms lie 4.1 Å apart, in rows that are 4.1 Å apart and run at 0° to [010] and 45° to [011]. Sizes are nominal. The ballistic conductance counts the open channels at 300 K, and isn't a resistivity. It hasn't been checked against measurements."], "members": [{"member": "0.61 nm, of Al5ScCl", "r²SCAN": -2.55, "PBEsol": -2.44, "RPBE": -2.18}, {"member": "1.02 nm, of Al8Sc2Cl", "r²SCAN": -2.43, "PBEsol": -2.32, "RPBE": -2.06}], "agreement": {"margin": 0.03, "all methods": {"on_each_member's_sign": {"agree": 2, "disagree": 0}, "on_each_pair's_order": {"agree": 1, "disagree": 0}}, "PBEsol against r²SCAN": {"on_each_member's_sign": {"agree": 2, "disagree": 0}, "on_each_pair's_order": {"agree": 1, "disagree": 0}, "mean_difference": 0.11, "mean_absolute_difference_as_percent_of_the_mean_size": 4.4, "mean_absolute_difference_in_changes_between_members_as_percent_of_their_mean_size": 0.0}, "RPBE against r²SCAN": {"on_each_member's_sign": {"agree": 2, "disagree": 0}, "on_each_pair's_order": {"agree": 1, "disagree": 0}, "mean_difference": 0.37, "mean_absolute_difference_as_percent_of_the_mean_size": 14.9, "mean_absolute_difference_in_changes_between_members_as_percent_of_their_mean_size": 0.0}}}]}